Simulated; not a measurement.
{"film": "amorphous In–Zn oxide (In:Zn = 1:3)", "defect": "one H in an oxygen vacancy", "series": "Single H atoms in oxygen vacancies in amorphous In–Zn oxide (In:Zn = 1:3), from site to site", "method": "Plane-wave PAW DFT in our DFT code, at the one k-point (¼, ¼, ¼) and at the film's own fixed lattice. r²SCAN found the structures, with the middle of a smooth cutoff at 330 eV in the searches and then at 540 eV. HSE06, DD-PBE0 and HISS are single points at those structures, at 510 eV. DD-PBE0 has 1/ε∞ = 0.252 of exact exchange, by the film's calculated ε∞, and HISS is a double range-separated hybrid. An even number of electrons was relaxed without spin, and then tested for a lower magnetic state in r²SCAN, but in the hybrids only at saddles with a narrow gap. \"HSE06, relaxed\" is no single point, but has each structure converged again in HSE06. At each charge DFT relaxed starting structures about the site, and for a full shell that stayed there a learned potential proposed more. The lowest form at the site was taken, which needn't be the lowest in the cell. Where hops were searched, it then settled, step by step, into any lower minimum that it reaches with its electrons kept, either over less than 0.2 eV or, if that minimum is no hop away, by a way no higher than its lowest hop. Values are for the settled form unless they say otherwise. Only forms with the H on metal were searched, and a hydroxyl beside trapped electrons may lie lower. Further electrons count as the defect's if a metal within 4.2 Å of the H has a good share of them, so their trap may be a new bond beside it. Some starts at −1 moved metals or an O by 1 to 3 Å to make room for one, and how fast such a form arises is unknown. The learned potential followed up only the first round of those starts, and only where that gave a new or lower form. A hop moves an O or H by over 1.5 Å to another site, or changes what an H is bonded to. It keeps any trapped electrons at every minimum and saddle on its way, and in r²SCAN has a barrier back of at least 0.15 eV. Its barrier is r²SCAN's highest saddle over the start, with no zero-point energy or correction for images. Where it has several, those within 0.1 eV of that one were tested too, and some lower ones, as where its prefactor is large. Its rate adds the waiting time over any of them that lengthens the wait by a quarter or more in some method. An untested one may still be the slowest. A rate is along that one way, and counts no time in any minimum but the start. A hop's end may fall further. A single hop may be undone, so these aren't the activation energies of diffusion. Climbing-image nudged elastic bands (NEBs) ran towards the likeliest neighbouring minima. A saddle was sought at each hump, and any that converged was relaxed down both sides, until saddles, or NEBs with no hump, joined the two ends, or a few rounds had run. The lowest hops found are given, with each sort of end in turn. Rates are from harmonic transition-state theory with quantum modes and no thermal expansion, times Skodje and Truhlar's tunnelling factor for a parabolic barrier. A prefactor is one saddle's rate divided by exp(−barrier/kT), so it includes the zero-point energy, which the barrier leaves out. Every method's rate has r²SCAN's prefactor, in which any other mode within 15 cm⁻¹ of zero counts as 15. The modes are the whole cell's, at the lower cutoff. Structures and charges are r²SCAN's. In, Ga and Zn count as bonded to O within 2.65, 2.35 and 2.5 Å, and to H within 2.45, 2.2 and 2.25. A bond to O is broken or made if it passes that by 0.15 Å on both sides. Coordinates are in Å from the O, the vacant site, the H or the middle of two H.", "film's_making": "The film is modelled by 7 cubic, periodic and stoichiometric cells of 153 atoms, with no surface and no hydrogen of their own. A learned potential cooled each from a melt, at 30 K/ps from 1,900 to 700 K, at no pressure. Most compositions were cooled more slowly, but those like this one then tend to crystallise. 3 more of this film's cells were dropped for beginning to crystallise. r²SCAN relaxed the cells to zero pressure, though a cube keeps a shear stress of about 1 GPa, and aged them: it put a vacancy (neutral, and +2) or a proton at each O, or a hydride beside each metal atom, relaxed, undid that and relaxed again, and kept any form that was over 0.04 eV lower with no O–O or metal–metal bond. A wider search can still find lower ones. A sputtered or ALD film isn't made so, and its structure may differ.", "known_errors": "At 34 sites r²SCAN's search was repeated with twice the effort and another seed. Of their 50 lowest barriers, 37 stayed within 0.05 eV. The rest moved by a median of 24%, and three several-fold, mostly as the defect began in another form. At the full cutoff and with opposite finite differences, 12 hops' r²SCAN prefactors moved by 0.08 of a decade (root mean square; 20%), but the harmonic approximation itself wasn't tested. Converged again in cells eight times as large, in r²SCAN at the lower cutoff, 61 barriers moved by 0.10 eV (root mean square; 12% of their mean), and most where the defect rearranges the film widely. Nine more had saddles whose filled level lay over r²SCAN's conduction edge or within 0.3 eV of it, and at least four of those ionised. Even with their electrons kept at the defect, the nine fell by 25% on average (17% in HSE06 at those structures), and two by over 75%. At the same structures, 31 r²SCAN barriers differed in VASP by 0.05 eV (root mean square; 6%). Against the RPA at the same structures, 36 barriers of defects with H were on average 12% lower in r²SCAN, and 7 to 8% in HSE06 and DD-PBE0, while HISS's scattered by 12%. For 24 of bare vacancies, the root mean square difference was 5% in HSE06 and DD-PBE0, 10% in r²SCAN and 14% in HISS.", "lab_check": "We found no measured barrier or rate that is known to be this defect's, so these values are unchecked. Models of films' anneals and transistors' drift that were built on like calculations have missed their tests against measurements.", "cell": {"atoms": "In18 Zn54 O81", "side_Å": 12.39, "film's_density_g/cm³": 6.03}, "site": "cell 3, site 128 (InZn3), an O that was chosen at random, apart from its cell's others", "charges": [{"charge": "+1", "start": {"vacant_O_site_in_the_perfect_film": {"its_metals_(and_how_many_O_each_has)": "Zn at 1.94 Å (4 O), Zn at 1.96 Å (4 O), Zn at 2.03 Å (4 O), In at 2.19 Å (5 O)", "Bader_charge_e": -1.28, "electron's_potential_energy_over_the_mean_at_O_eV": -0.5}, "hydrogen_is": "H on metal", "hydrogen": [{"nearest_O_Å": 2.876, "its_metals": "Zn at 1.67 Å (3 O), Zn at 1.68 Å (3 O)", "Bader_charge_e": -0.44}]}, "search": "36 relaxations at neighbouring places, 21 NEBs and 31 saddles", "hops": [{"hop": "from H on metal to a hydroxyl", "saddles_on_the_way": 1, "H_moves_Å": [2.68], "film's_change": {"furthest_move": "In by 0.45 Å"}, "saddle": {"its_unstable_mode_moves_most": "H", "hydrogen": [{"nearest_O_Å": 1.453, "its_metals": "Zn at 1.79 Å (3 O), Zn at 1.93 Å (3 O), In at 2.43 Å (4 O)", "Bader_charge_e": 0.0}], "atoms_within_3.5_Å_of_the_moving_H_xyz": "H 0.00 0.00 0.00; O -0.33 0.80 -1.17; Zn -0.24 0.40 1.73; Zn 0.85 -1.64 0.57; In -1.94 -0.42 -1.41; O 1.80 -1.44 -1.16; O -0.55 2.42 1.29; Zn -1.08 2.61 -0.53; Zn 1.09 1.85 -2.10; O 2.35 1.85 -0.56; O -1.15 -2.36 -1.62; O 1.50 1.00 2.51; Zn 3.10 0.00 -0.85; Zn 1.53 2.60 1.26; Zn 0.57 -1.88 -2.64; O -3.31 -0.08 0.11", "imaginary_wavenumber_cm⁻¹": 1219}, "end": {"hydrogen_is": "a hydroxyl", "hydrogen": [{"nearest_O_Å": 0.976, "next_O_Å": 2.25, "between_those_O_Å": 3.0, "nearest_O's_metals": "Zn at 2.11 Å (4 O), In at 2.13 Å (4 O), Zn at 2.13 Å (4 O)", "Bader_charge_e": 0.58}], "trapped_electrons": {"of_the_highest_filled_level": "Zn with 3 O has 16% (and gains 0.50 e), Zn with 3 O has 14% (and gains 0.42 e), In with 4 O has 6% (and gains 0.23 e)", "closest_of_those_metals": "Zn–Zn at 2.56 Å, against 3.05 in the perfect film"}}, "end_over_the_start_eV": {"r²SCAN": 0.02, "HSE06": -0.02, "DD-PBE0": -0.01, "HISS": 0.17}, "barrier_eV": {"r²SCAN": 1.04, "HSE06": 1.16, "DD-PBE0": 1.17, "HISS": 1.41}, "barrier's_range_across_methods": {"eV": 0.37, "percent_of_their_mean": 31}, "zero-point_change_eV": -0.08, "rates": {"100 °C": {"prefactor_THz": 180.0, "log10_of_the_rate_per_second": {"r²SCAN": 0.3, "HSE06": -1.4, "DD-PBE0": -1.5, "HISS": -4.8}, "range_in_decades": 5.1, "H's_rate_over_D's": 3.6}, "250 °C": {"prefactor_THz": 62.0, "log10_of_the_rate_per_second": {"r²SCAN": 3.8, "HSE06": 2.6, "DD-PBE0": 2.5, "HISS": 0.2}, "range_in_decades": 3.6, "H's_rate_over_D's": 2.1}, "400 °C": {"prefactor_THz": 41.0, "log10_of_the_rate_per_second": {"r²SCAN": 5.9, "HSE06": 4.9, "DD-PBE0": 4.9, "HISS": 3.1}, "range_in_decades": 2.8, "H's_rate_over_D's": 1.8}}, "notes": ["At the end, relaxing in HSE06 led to another structure, with a move of 0.7 Å, so that has no value."]}, {"hop": "from H on metal to a hydroxyl", "saddles_on_the_way": 1, "H_moves_Å": [2.56], "film's_change": {"furthest_move": "O by 1.35 Å", "move_over_0.5_Å": "4 O, 1 Zn and 1 In", "bonds_broken": "2 Zn–O", "bonds_made": "2 Zn–O"}, "saddle": {"its_unstable_mode_moves_most": "H", "hydrogen": [{"nearest_O_Å": 1.634, "its_metals": "Zn at 1.76 Å (3 O), Zn at 1.86 Å (3 O)", "Bader_charge_e": -0.12}], "atoms_within_3.5_Å_of_the_moving_H_xyz": "H 0.00 0.00 0.00; O 0.92 1.21 -0.60; Zn -0.79 0.32 1.54; Zn 0.47 -1.77 0.32; O 1.45 -1.56 -1.41; Zn 2.48 0.06 -0.95; O 0.97 0.87 2.32; In -2.31 -0.64 -1.32; O -1.16 2.28 0.98; Zn 0.94 2.45 1.01; O -1.44 0.91 -2.28; Zn 0.38 1.65 -2.43; Zn -1.61 2.44 -0.90; O 1.77 -2.21 1.80; O -1.40 -2.47 -1.80; Zn 2.39 -0.40 2.40", "imaginary_wavenumber_cm⁻¹": 1090}, "end": {"hydrogen_is": "a hydroxyl", "hydrogen": [{"nearest_O_Å": 0.97, "next_O_Å": 2.39, "between_those_O_Å": 2.85, "nearest_O's_metals": "Zn at 2.05 Å (4 O), Zn at 2.06 Å (4 O), Zn at 2.15 Å (5 O)", "Bader_charge_e": 0.54}], "trapped_electrons": {"of_the_highest_filled_level": "Zn with 3 O has 14% (and gains 0.51 e), Zn with 3 O has 12% (and gains 0.37 e), In with 4 O has 7% (and gains 0.32 e)", "closest_of_those_metals": "Zn–Zn at 2.63 Å, against 3.05 in the perfect film"}}, "end_over_the_start_eV": {"r²SCAN": -0.25, "HSE06": -0.3, "DD-PBE0": -0.29, "HISS": -0.15}, "barrier_eV": {"r²SCAN": 1.37, "HSE06": 1.52, "DD-PBE0": 1.53, "HISS": 1.74}, "barrier's_range_across_methods": {"eV": 0.37, "percent_of_their_mean": 24}, "zero-point_change_eV": -0.05, "rates": {"100 °C": {"prefactor_THz": 49.0, "log10_of_the_rate_per_second": {"r²SCAN": -4.8, "HSE06": -6.8, "DD-PBE0": -6.9, "HISS": -9.9}, "range_in_decades": 5.1, "H's_rate_over_D's": 2.9}, "250 °C": {"prefactor_THz": 23.0, "log10_of_the_rate_per_second": {"r²SCAN": 0.2, "HSE06": -1.3, "DD-PBE0": -1.4, "HISS": -3.4}, "range_in_decades": 3.6, "H's_rate_over_D's": 2.0}, "400 °C": {"prefactor_THz": 17.0, "log10_of_the_rate_per_second": {"r²SCAN": 3.0, "HSE06": 1.9, "DD-PBE0": 1.8, "HISS": 0.2}, "range_in_decades": 2.8, "H's_rate_over_D's": 1.7}}}, {"hop": "from H on metal to a hydroxyl", "saddles_on_the_way": 1, "H_moves_Å": [2.59], "film's_change": {"furthest_move": "Zn by 0.86 Å", "move_over_0.5_Å": "2 Zn", "bonds_broken": "1 Zn–O", "bonds_made": "1 Zn–O"}, "saddle": {"its_unstable_mode_moves_most": "H", "hydrogen": [{"nearest_O_Å": 1.531, "its_metals": "Zn at 1.68 Å (3 O), Zn at 1.98 Å (3 O)", "Bader_charge_e": -0.02}], "atoms_within_3.5_Å_of_the_moving_H_xyz": "H 0.00 0.00 0.00; O 1.23 -0.75 0.51; Zn -0.52 -0.34 -1.56; Zn -1.08 1.66 0.02; Zn 1.97 1.07 0.90; O 0.62 2.40 0.79; O -1.16 -2.00 1.52; O -0.13 -2.40 -1.46; Zn 0.18 -1.01 2.68; In 0.61 -2.90 0.50; O 0.87 -0.06 -2.91; Zn 3.04 -1.00 -0.49; O 3.03 0.97 -0.81; Zn -2.79 -1.66 0.69; O -2.62 1.77 1.40; O 0.75 0.67 3.33", "imaginary_wavenumber_cm⁻¹": 1179}, "end": {"hydrogen_is": "a hydroxyl", "hydrogen": [{"nearest_O_Å": 0.97, "next_O_Å": 2.35, "between_those_O_Å": 2.87, "nearest_O's_metals": "Zn at 2.08 Å (4 O), Zn at 2.10 Å (4 O), In at 2.27 Å (6 O)", "Bader_charge_e": 0.53}], "trapped_electrons": {"of_the_highest_filled_level": "Zn with 3 O has 16% (and gains 0.63 e), Zn with 3 O has 14% (and gains 0.38 e), Zn with 3 O has 7% (and gains 0.17 e)", "closest_of_those_metals": "Zn–Zn at 2.53 Å, against 3.05 in the perfect film"}}, "end_over_the_start_eV": {"r²SCAN": 0.35, "HSE06": 0.31, "DD-PBE0": 0.32, "HISS": 0.51}, "barrier_eV": {"r²SCAN": 1.53, "HSE06": 1.69, "DD-PBE0": 1.7, "HISS": 1.99}, "barrier's_range_across_methods": {"eV": 0.45, "percent_of_their_mean": 26}, "zero-point_change_eV": -0.09, "rates": {"100 °C": {"prefactor_THz": 760.0, "log10_of_the_rate_per_second": {"r²SCAN": -5.8, "HSE06": -7.9, "DD-PBE0": -8.1, "HISS": -12.0}, "range_in_decades": 6.1, "H's_rate_over_D's": 3.1}, "250 °C": {"prefactor_THz": 280.0, "log10_of_the_rate_per_second": {"r²SCAN": -0.3, "HSE06": -1.8, "DD-PBE0": -2.0, "HISS": -4.7}, "range_in_decades": 4.4, "H's_rate_over_D's": 2.0}, "400 °C": {"prefactor_THz": 190.0, "log10_of_the_rate_per_second": {"r²SCAN": 2.8, "HSE06": 1.6, "DD-PBE0": 1.5, "HISS": -0.6}, "range_in_decades": 3.4, "H's_rate_over_D's": 1.7}}, "notes": ["At the end, relaxing in HSE06 led to another structure, with a move of 0.6 Å, so that has no value."]}], "notes": ["At the start, relaxing in HSE06 led to another structure, with a move of 0.6 Å, so that has no value."]}], "note_on_the_runs": "A run of rough relaxations has up to four, with the time of all and the steps of the longest.", "run_times": ["rough r²SCAN relaxations of a search, in our DFT code, 9 runs (153 atoms): 272 to 596 s each on 8 vCPUs (AMD EPYC).", "rough r²SCAN bands, with their saddles and descents, in our DFT code, 21 runs (153 atoms): 342 to 1,869 s each on 8 vCPUs (AMD EPYC).", "r²SCAN saddle search and single point, in our DFT code, 3 runs (153 atoms): 157 to 202 s each on 8 vCPUs (AMD EPYC).", "single points in HSE06, DD-PBE0, HISS, with the search for lower states, in our DFT code, 6 runs (153 atoms): 33 to 55 s each on one H200.", "HSE06 saddle search and single point, in our DFT code, 3 runs (153 atoms): 23 to 26 s each on one H200.", "r²SCAN relaxation and single point, in our DFT code, 3 runs (153 atoms): 139 to 196 s each on 8 vCPUs (AMD EPYC).", "HSE06 relaxation and single point, in our DFT code, 3 runs (153 atoms): 19 to 23 s each on one H200.", "the whole cell's rough r²SCAN force constants, by finite differences, in our DFT code, 4 runs (153 atoms): 127 to 142 s each on one H200."]}